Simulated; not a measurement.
{"property": "local vibrational modes of a defect", "host": "anatase TiO₂", "formula": "TiO2", "defect": "F on a site of O paired with an interstitial H", "symbol": "F_O–H_i", "charge": "+2", "space_group_of_the_host": "I4_1/amd", "series": ["Local modes of an interstitial H paired with another defect, in anatase TiO₂", "Local modes of F_O–H_i in anatase TiO₂, by charge", "Local modes of F_O–H_i(+2) across hosts"], "method": "Every value is calculated by DFT, and not measured, in the plane-wave PAW program VASP 6.6.1, and is in the meta-GGA r²SCAN unless it's under another method's name. The cell has 72 sites, on the lattice of r²SCAN in our DFT code, with one mean-value k-point, a cutoff of 500 eV and the PAW files F_GW_new, H_GW, O_GW_new and Ti_sv_GW. Its charge has a uniform background, and its forces no correction for that. Each run began with a rough one in PBEsol, from neutral atoms, whose mismatch in charge can set off a BRMIX warning there. The form and spin that it starts from were the lowest at this charge in HSE06, in a search of many sites, shapes and spins in our DFT code, on an earlier build, in which this charge is stable for some Fermi levels. That leaves out states whose carrier spreads into the host's bands. Such a search misses a lower form in about 4% of cases. r²SCAN relaxed that start, and moved each light atom (H#1 and F#2) by ±0.02 Å along three axes. The other force constants began as the perfect supercell's in r²SCAN, with guessed springs for new bonds. Those that a local mode needs were then calculated, by further moves along it, until at least 95% of it lay along calculated moves. That analysis is by our own code. To compare methods, the screened hybrid HSE06 and the GGAs PBEsol and RPBE were each set to relax the defect in that cell, and to move it there along the highest of those modes, up to three (only the highest of a degenerate set), allowing for a small change in their shape. All keep that one lattice. Each method's own would change its values. A stretch's anharmonic levels solve Schrödinger's equation on r²SCAN's curve along that mode alone. That leaves out its coupling to bends, rotation and the neighbours' own motion, which matters most for H between two atoms or in a strong hydrogen bond. There is no dispersion term, spin–orbit coupling, temperature or zero-point expansion of the lattice.", "lab_check": "For modes of H, r²SCAN passed a check against 43 measured lines, mostly stretches, in Si, Ge, III–V and II–VI compounds and oxides. Taking the anharmonic fundamental where one is given, it was 3.3% off on average and 12% at worst, and its changes between defects in one host were 15% off, with the right sign in all 61 that were over 3%. Ten of those stretches have only a harmonic value, which was 5% too high on average. With the same anharmonic shifts, HSE06 was about 4% off (mostly too high), PBEsol 6% (mostly too low) and RPBE 3%. For modes of heavier atoms, r²SCAN passed a check against 45 measured lines in semiconductors, with none in an oxide. It found no mode for one. Its harmonic values of the rest were 2.0% off on average and 9% at worst, and its changes between defects in one host were 8% off, with the right sign in 269 of the 270 that were over 3%. HSE06 was about 2% off, and PBEsol and RPBE 3 to 4% too low. Over both H and heavier atoms, 45 isotope shifts were 4.6% off. Most of the measured lines were read in abstracts, reviews and tables, and no mode in a gap of the host's bands was among them.", "known_error": "In 95 defects in oxides, nitrides and other crystals with wide gaps, a cell of about twice this size changed local modes by 0.5% on average and 2.6% at most, but for one that relaxed otherwise. A 2×2×2 k-mesh changed those of about 120 defects by 0.2% on average and 3% at most. Harder PAW files at 950 eV changed 115 defects' modes by 0.5% on average and 7% at most. Moving every atom changed three defects' by at most 0.2%. A mode near a band's edge can count as local in one cell and not in another, and one can be missed if it's weakly localised, above all in a gap, or if it lies mostly on a displaced neighbour. Under 1,000 cm⁻¹ HSE06's values, which come from its forces, are now and then rough. ", "definitions": "A local mode here lies outside the perfect crystal's phonon bands (over 1% above their top, or in a gap and 2.5% clear of them), and has at least 30% of its kinetic energy on the light atoms and their neighbours. The defect's other atoms may have modes of their own, which are given apart, and only where they were calculated and lie over 2% above the bands. The point group is that of the atoms within about 3 Å of the defect, to 0.05 Å. Modes that it makes degenerate are given as one, at their mean, since the cell's shape and its k-points can split them, and can lower the point group too. Wavenumbers are harmonic unless they're called anharmonic, and are for each element's commonest isotope. Whether a mode shows in infrared absorption or Raman scattering isn't calculated. A light atom's force constants and own wavenumbers are with every other atom held, along its three principal axes, and aren't lines of a spectrum. Its quartiles are those of the wavenumbers among which its kinetic energy along that axis is shared once all atoms move. Inside the host's bands these are rough, since they rest mostly on the perfect crystal's force constants, and are no sharp lines. A small v is a vacancy.", "notes": ["The defect's name may not fit its relaxed structure. The values are those of the structure that is given."], "structure_in_r²SCAN": {"shape": "One H lies between the sites, with 1 O at 0.98 Å. One F lies on a 3-fold site of O, with 3 Ti at 2.07 to 2.21 Å and 2 O at 2.46 to 2.47 Å. Those two atoms are 2.97 Å apart.", "point_group": "C1, but within 0.15 Å of Cs", "atoms_Å": {"H#1": "0.000 0.000 0.000", "F#2": "-0.008 0.544 2.922", "O#3": "-0.011 -0.971 -0.102", "Ti#4": "-2.053 0.604 2.615", "Ti#5": "2.040 0.572 2.598", "Ti#6": "-0.026 0.621 5.131", "O#7": "1.831 0.593 4.556", "O#8": "-1.857 0.589 4.561", "O#9": "1.948 0.581 0.638"}, "largest_force_left_eV/Å": 0.003}, "electrons_in_r²SCAN": {"net_spin_μB": 0, "least_gap_within_one_spin_at_the_k_point_eV": 3.12, "energies_of_other_net_spins_above_it_unrelaxed_eV": {"2 μB": 3.1}}, "top_of_the_host's_phonon_bands_in_r²SCAN": "886 cm⁻¹, from the force constants of a perfect cell of 162 sites. Those lack the long-range field of the longest longitudinal optical waves, which may lie higher, or in a gap. Without that field a gap among the optical bands can also close, and a mode in it then isn't listed.", "local_modes": [{"r²SCAN_wavenumber_cm⁻¹": 3572, "degeneracy": 1, "lies": "303% above the host's phonon bands", "motion": "It mainly stretches O#3–H#1.", "shares_of_its_kinetic_energy": {"H#1": 0.94, "O#3": 0.06}, "moves_for_a_longest_of_1": {"H#1": "0.01 0.99 0.11", "O#3": "0.00 -0.06 -0.01"}, "changes_of_bonds_with_those_moves": {"H#1–O#3": 1.06}, "direction_of_H#1's_move": "84° from the c axis", "isotopes_in_r²SCAN": [{"change": "D in place of H at H#1", "wavenumber_cm⁻¹": 2598, "shift_cm⁻¹": -974.7, "ratio_of_H's_to_D's": 1.375}, {"change": "¹⁸O in place of ¹⁶O at O#3", "wavenumber_cm⁻¹": 3561, "shift_cm⁻¹": -11.2}], "anharmonic_in_r²SCAN": {"fundamental_cm⁻¹": 3389, "change_from_the_harmonic_%": -5.1, "first_overtone_cm⁻¹": 6586, "fundamental_with_D_cm⁻¹": 2502, "ratio_of_H's_to_D's": 1.355, "change_in_O#3–H#1_in_Å_and_energy_in_eV": ["-0.254 2.877", "-0.127 0.493", "0.000 0.000", "0.127 0.268", "0.254 0.816", "0.381 1.409", "0.508 1.932"]}, "by_method_cm⁻¹": {"r²SCAN": 3572, "HSE06": 3640, "PBEsol": 3413, "RPBE": 3503}, "methods'_range_as_%_of_their_mean": 6.4}, {"r²SCAN_wavenumber_cm⁻¹": 942, "degeneracy": 1, "lies": "6% above the host's phonon bands", "motion": "H#1 moves across its bond to O#3: a bend, or wag.", "shares_of_its_kinetic_energy": {"H#1": 0.82, "O#3": 0.05}, "moves_for_a_longest_of_1": {"H#1": "-1.00 0.00 0.06", "O#3": "0.06 0.00 0.00"}, "direction_of_H#1's_move": "87° from the c axis", "isotopes_in_r²SCAN": [{"change": "D in place of H at H#1", "no_value": "It then mixes with other modes, or no longer counts as local."}, {"change": "¹⁸O in place of ¹⁶O at O#3", "wavenumber_cm⁻¹": 939, "shift_cm⁻¹": -2.6}], "by_method_cm⁻¹": {"r²SCAN": 942, "HSE06": 970, "PBEsol": 878, "RPBE": 917}, "methods'_range_as_%_of_their_mean": 9.9}], "light_atoms_in_r²SCAN": [{"atom": "H#1", "neighbours_Å": {"O#3": 0.976}, "nearest_N_O_or_F_that_it_faces": "O#9, at 2.13 Å from it and 2.61 Å from O#3, with an angle of 108° at the H", "principal_axes": [{"axis": "-0.01 -0.99 -0.11", "force_constant_eV/Å²": 44.7, "own_wavenumber_cm⁻¹": 3471, "quartiles_cm⁻¹": [3570, 3570, 3570]}, {"axis": "-1.00 0.00 0.06", "force_constant_eV/Å²": 3.01, "own_wavenumber_cm⁻¹": 901, "quartiles_cm⁻¹": [940, 940, 940]}, {"axis": "0.06 -0.11 0.99", "force_constant_eV/Å²": 2.02, "own_wavenumber_cm⁻¹": 739, "quartiles_cm⁻¹": [730, 740, 790]}], "harmonic_zero_point_energy_saved_by_D_meV": 90}, {"atom": "F#2", "neighbours_Å": {"Ti#4": 2.069, "Ti#5": 2.073, "Ti#6": 2.21, "O#7": 2.46, "O#8": 2.471}, "principal_axes": [{"axis": "-1.00 0.01 0.00", "force_constant_eV/Å²": 14.1, "own_wavenumber_cm⁻¹": 449, "quartiles_cm⁻¹": [380, 390, 520]}, {"axis": "0.00 0.05 1.00", "force_constant_eV/Å²": 5.59, "own_wavenumber_cm⁻¹": 283, "quartiles_cm⁻¹": [220, 230, 310]}, {"axis": "0.01 1.00 -0.05", "force_constant_eV/Å²": 2.85, "own_wavenumber_cm⁻¹": 202, "quartiles_cm⁻¹": [130, 170, 230]}]}], "bonds_by_method_Å": {"H#1–O#3": {"r²SCAN": 0.976, "HSE06": 0.973, "PBEsol": 0.991, "RPBE": 0.981}, "H#1···O#9": {"r²SCAN": 2.131, "HSE06": 2.127, "PBEsol": 2.112, "RPBE": 2.163}, "mean from F#2 to Ti#4 and Ti#5": {"r²SCAN": 2.071, "HSE06": 2.079, "PBEsol": 2.074, "RPBE": 2.073}}, "host_crystal": {"primitive_cell_Å": ["-3.7775 0.0000 0.0000", "0.0000 -3.7775 0.0000", "1.8888 1.8888 4.7904"], "supercell_matrices": {"72 sites": [[-1, -1, -2], [-2, 2, 0], [3, 1, 1]]}}, "run_times": ["r²SCAN relaxation, force constants and local modes, in VASP, in the small cell (73 atoms): 3,845 s on 16 vCPUs (AMD EPYC).", "HSE06 relaxation and displacements, in VASP, in the small cell (73 atoms): 3,838 s on 32 vCPUs (AMD EPYC).", "PBEsol relaxation and displacements, in VASP, in the small cell (73 atoms): 676 s on 16 vCPUs (AMD EPYC).", "RPBE relaxation and displacements, in VASP, in the small cell (73 atoms): 656 s on 16 vCPUs (AMD EPYC).", "r²SCAN single point at another spin, in VASP, in the small cell (73 atoms): 433 s on 16 vCPUs (AMD EPYC)."]}